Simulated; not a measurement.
{"material": "P4/nmm LaCuOS(001) on I4/mmm Ba₂ZnN₂(001)", "family": "junctions of semiconductors and insulators", "design": {"substrate": "Ba2ZnN2", "film": "LaCuOS", "fit": 1}, "method": "One abrupt interface between two stoichiometric slabs in vacuum, at 0 K, with the film strained to the substrate. Indices are on the axes of each space group's standard setting. Each crystal was relaxed beforehand in r²SCAN+rVV10 in VASP. The learned potential PET-MAD ranked its faces and endings, and with D3 chose the arrangement, and but for magnetic metals and some other magnets set the film's thinning and inner displacements and each slab's far face, which DFT holds as they are. r²SCAN+rVV10 in our DFT code (PAW, 480 eV, dipole correction) relaxed up to 6 Å on each side of the interface, and the same atoms of each slab alone, for up to three pairs of endings. The values are those of the pair with the highest work of separation less the cost of its two cuts, which is the potential's less what the bare slabs gain in DFT. Band edges are those of the unstrained bulk crystals in HSE06, plus any spin–orbit shift from r²SCAN in VASP, lined up by the atoms' potentials in each slab's middle, and followed to the interface along any field there.", "check_against_measurements": {"summary": "The valence offsets were compared with published measurements on 103 pairs, whatever face was measured, and the conduction offsets on 40, many of them derived from measured gaps. They were 0.91 and 0.93 eV off (root mean square). Half of the valence offsets were within 0.38 eV, but 19 missed by over 1 eV, and the worst by 3.9 eV. Sorted afterwards, those with a face that is said to be made neutral by a partly filled plane, or with a warning of a field, did no better than predicting no change, and those with a gap of over 6 eV were about 1.2 eV off. The work and the dipole are unchecked. About a fifth of the library was added after this comparison: most of its magnets, ordered alloys and semimetals, every crystal of over 24 atoms, and those with Pr, Nd or a noble gas.", "properties": {"valence offset": {"bar": "missed, with a mean error in a change of 0.92 eV, against a bar of 0.35 and 1.76 for predicting no change", "least_change_taken_as_resolved": "0.95 eV"}, "conduction offset": {"bar": "missed, with a mean error in a change of 0.70 eV, against a bar of 0.35 and 1.42 for predicting no change", "least_change_taken_as_resolved": "0.95 eV"}}}, "known_limit": "Our DFT code often warns that a k-mesh, which is shifted off Γ, lacks the crystal's symmetry. For 107 bulk crystals with that warning, the HSE06 gaps were within 0.1 eV of VASP's. Its effect on the slabs is untested.", "warnings": ["Nothing tests how far the two crystals would react in time, or whether this interface could be grown. Other faces, endings or oxygen contents can give very different values."], "caution": "Some of these results are doubtful; see the notes after them.", "substrate": {"formula": "Ba2ZnN2", "space_group": "I4/mmm", "lattice_lengths_A": [4.146, 4.146, 12.914], "face": "(001)", "cells_in_the_ending": 1, "outer_planes_before_relaxing": "BaN, Zn at 2.0 Å", "on_the_relaxed_bare_face": "each element's outermost atom lies at a depth of 0.0 Å for Ba, 0.3 Å for N and 2.1 Å for Zn", "hse06_gap_eV": 1.18, "r2scan_rvv10_gap_without_spin_orbit_coupling_eV": 0.67, "spin_orbit_coupling_included": true, "bare_ionisation_energy_eV": 1.97, "bare_electron_affinity_eV": 0.78}, "film": {"formula": "LaCuOS", "space_group": "P4/nmm", "lattice_lengths_A": [3.965, 3.965, 8.464], "face": "(001)", "cells_in_the_ending": 1, "outer_planes_before_relaxing": "Cu, S at 1.3 Å, La at 3.0 Å (the cut goes through a plane of Cu₂, and leaves it partly filled, with Cu)", "on_the_relaxed_bare_face": "each element's outermost atom lies at a depth of 0.0 Å for Cu, 0.7 Å for S, 2.4 Å for La and 3.6 Å for O", "note": "The lattice lengths are the unstrained crystal's, and the bare levels the strained film's.", "hse06_gap_eV": 2.86, "r2scan_rvv10_gap_without_spin_orbit_coupling_eV": 1.91, "spin_orbit_coupling_included": true, "bare_ionisation_energy_eV": 5.34, "bare_electron_affinity_eV": 2.48}, "fit": "1 cell of LaCuOS(001) on 1 of Ba₂ZnN₂(001), with [010] along [010], in 17.2 Å² and 44 atoms; the film is strained by +4.6% and +4.6% in the plane and −5.7% along its normal", "values": {"valence_offset_eV": -0.74, "conduction_offset_eV": 0.94, "work_of_separation_J_per_m2": 2.13, "shortest_distance_across_A": 1.9, "interface_dipole_eV": 2.63, "alignment": "straddling (type I), with the lower conduction edge in Ba₂ZnN₂ and the higher valence edge in Ba₂ZnN₂"}, "standard_errors": {}, "definitions": {"valence_offset_eV": "The film's valence edge less the substrate's.", "conduction_offset_eV": "The film's conduction edge less the substrate's.", "work_of_separation_J_per_m2": "The energy to part the interface into two relaxed slabs, with the film still strained.", "shortest_distance_across_A": "The shortest distance between an atom of the substrate and one of the film.", "interface_dipole_eV": "How far joining raises the film's levels against the substrate's, from where a common vacuum level puts them."}, "search": ["the learned potential PET-MAD, with D3's dispersion, relaxed 32 placings, and has a work of separation of 2.10 J/m² for this one", "Ba₂ZnN₂ ends, before relaxing and in one cell of its face, in BaN, Zn at 2.0 Å", "LaCuOS ends, before relaxing and in one cell of its face, in Cu, S at 1.3 Å, La at 3.0 Å (the cut goes through a plane of Cu₂, and leaves it partly filled, with Cu)"], "other_endings": [], "bonding": "shortest distance across 1.90 Å (Cu–N, the film's atom first); contacts within 1.17 times their covalent radii and 0.7 Å of both atoms' shortest: Cu–N 5.8 per nm² at 1.90 Å, S–Ba 11.6 per nm² at 3.32 Å", "structure": {"cell_A": [[4.146, 0.0, 0.0], [0.0, 4.146, 0.0], [0.0, 0.0, 64.0]], "symbols": "Ba N Zn N Ba Ba N Zn N Ba Ba N Zn N Ba Ba N Zn N Ba Cu S La O O La S Cu Cu S La O O La S Cu Cu S La O O La S Cu", "substrate_atoms": 20, "positions_from_the_learned_potential_A": [[0.01, 4.14, 7.76], [2.08, 2.07, 8.15], [2.08, 2.07, 9.96], [2.07, 2.08, 11.77], [4.14, 4.14, 11.91], [2.07, 2.07, 14.35], [4.15, 4.15, 14.53], [0.0, 0.0, 16.35], [0.0, 0.0, 18.18], [2.07, 2.07, 18.36], [0.0, 0.0, 20.8], [2.07, 2.07, 20.99], [2.07, 2.07, 22.81], [2.07, 2.07, 24.63], [4.15, 4.15, 24.82], [2.09, 2.07, 27.24], [4.09, 4.13, 27.4], [0.11, 0.02, 29.2], [0.42, 0.08, 30.97], [2.33, 2.09, 31.39], [2.37, 2.08, 56.24], [0.29, 2.1, 55.56], [2.37, 0.02, 53.82], [2.37, 2.09, 52.67], [0.3, 0.02, 52.65], [0.3, 2.09, 51.48], [2.37, 0.02, 49.94], [2.37, 2.09, 48.7], [0.3, 0.02, 48.7], [0.3, 2.09, 47.45], [2.37, 0.02, 45.88], [2.37, 2.09, 44.7], [0.3, 0.02, 44.7], [0.3, 2.09, 43.53], [2.37, 0.02, 41.96], [2.37, 2.09, 40.71], [0.3, 0.02, 40.71], [0.3, 2.09, 39.47], [2.37, 0.02, 37.91], [2.37, 2.1, 36.75], [0.3, 0.02, 36.74], [0.29, 2.09, 35.58], [2.37, 0.02, 33.97], [0.25, 0.03, 32.87]], "relaxed_positions_A": [[0.01, 4.14, 7.76], [2.08, 2.07, 8.15], [2.08, 2.07, 9.96], [2.07, 2.08, 11.77], [4.14, 4.14, 11.91], [2.07, 2.07, 14.35], [4.15, 4.15, 14.53], [0.0, 0.0, 16.35], [0.0, 0.0, 18.18], [2.07, 2.07, 18.36], [0.0, 0.0, 20.8], [2.07, 2.07, 20.99], [2.07, 2.07, 22.81], [2.07, 2.07, 24.63], [4.15, 4.15, 24.82], [2.1, 2.07, 27.26], [4.13, 4.13, 27.42], [0.1, 0.02, 29.22], [0.33, 0.07, 31.0], [2.3, 2.1, 31.38], [2.35, 2.09, 56.34], [0.28, 2.11, 55.66], [2.36, 0.02, 53.92], [2.36, 2.1, 52.77], [0.29, 0.03, 52.75], [0.29, 2.1, 51.58], [2.36, 0.02, 50.04], [2.36, 2.1, 48.8], [0.29, 0.02, 48.8], [0.29, 2.1, 47.55], [2.36, 0.02, 45.98], [2.36, 2.1, 44.81], [0.29, 0.02, 44.81], [0.29, 2.1, 43.63], [2.36, 0.02, 42.06], [2.36, 2.1, 40.82], [0.29, 0.02, 40.81], [0.29, 2.1, 39.57], [2.36, 0.02, 37.99], [2.36, 2.1, 36.82], [0.28, 0.02, 36.8], [0.29, 2.1, 35.63], [2.32, 0.02, 33.98], [0.23, 0.03, 32.9]], "largest_force_eV_per_A": 0.023}, "notes_on_the_results": {"warnings": ["Alone, the slab of Ba₂ZnN₂ has states deep in its gap, as a face that isn't fully reconstructed does. Its bare levels, the dipole and the work may therefore be far from a real surface's, and so may the line-up where the crystals hardly bond.", "In the slab of LaCuOS, the elements' potentials have shifted from the bulk's by amounts that differ by 0.42 eV, and their mean places its edges.", "LaCuOS's bare levels, and so the dipole, are those of its partly filled plane, and may be far from a real surface's. So may the line-up, where the crystals hardly bond."]}, "run_times": ["structure search with the learned potential PET-MAD and D3 (44 atoms): 78 s on 16 vCPUs (AMD EPYC).", "r²SCAN+rVV10 potentials and edges of a bulk crystal in our DFT code, 2 runs (5 to 8 atoms): 4 to 5 s each on 16 vCPUs (AMD EPYC).", "HSE06 band edges of a bulk crystal in our DFT code, 2 runs (5 to 8 atoms): 9 s each on 16 vCPUs (AMD EPYC, Intel Xeon).", "r²SCAN+rVV10 relaxation of a slab in our DFT code, 2 runs (20 to 44 atoms): 75 to 574 s each on 16 vCPUs (AMD EPYC).", "r²SCAN+rVV10 single point of a slab in our DFT code, 2 runs (20 to 44 atoms): 98 to 161 s each on 16 vCPUs (AMD EPYC, Intel Xeon).", "r²SCAN+rVV10 relaxation of a slab in our DFT code (24 atoms): 42 s on 16 vCPUs (AMD EPYC).", "r²SCAN+rVV10 single point of a slab in our DFT code (24 atoms): 30 s on 16 vCPUs (AMD EPYC)."]}